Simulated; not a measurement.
{"material": "P6₃/mmc NiSb(0001) on I4/mcm TlInTe₂(211)", "family": "metals on semiconductors and insulators", "design": {"substrate": "TlInTe2", "film": "NiSb", "fit": 1}, "method": "One abrupt interface between two stoichiometric slabs in vacuum, at 0 K, with the film strained to the substrate. Each crystal was relaxed beforehand in r²SCAN+rVV10 in VASP. The learned potential PET-MAD ranked its faces and endings, and with D3 chose the arrangement, and but for a ferromagnet set the film's thinning and inner displacements and each slab's far face, which DFT holds as they are. r²SCAN+rVV10 in our DFT code (PAW, 480 eV, dipole correction) relaxed up to 6 Å on each side of the interface, and the same atoms of each slab alone, for up to three pairs of endings. The values are those of the pair with the highest work of separation less what its two cuts cost in the potential. Band edges are those of the unstrained bulk crystals in HSE06, plus any spin–orbit shift from r²SCAN in VASP, lined up by the atoms' potentials in each slab's middle, and followed to the interface along any field there.", "check_against_measurements": {"summary": "The barriers were compared with published measurements on 249 pairs, whatever face was measured and with a pair's two barriers related by its measured gap, and were 0.45 eV off for electrons and 0.53 for holes (root mean square), with the largest misses on wide gaps. Their differences between two substrates under one metal beat predicting none, though for electrons only narrowly without the gaps of over 5 eV, but those between two metals on one substrate didn't: they were 0.44 eV off against 0.38, though 70% of those measured at 0.2 eV or more had the right sign. The works were compared with those of 62 pairs, mostly from liquid drops on ceramics or glass and then raised by 28% (the median by which the solid metals' calculated surface energies exceed their liquids' measured surface tensions), and were 0.76 J/m² too high on average, most of all on nitrides, SiC and diamond, and their differences were worse than predicting none (1.04 against 0.54 J/m²). The dipole is unchecked. Where two metals' barriers were calculated to differ by 0.65 eV or more, the measured difference was typically a third of that, so a ranking of metals is the calculation's, and may not hold in real contacts. The 25 electron barriers that were calculated at 0.6 eV or less, with 1.5 eV or more for holes, were 0.5 eV too low on average. About a fifth of the library was added after this comparison: most of its magnets, ordered alloys and semimetals, every crystal of over 24 atoms, and those with Pr, Nd or a noble gas. Eleven electron barriers with those metals, seven of them Cr's, were then 0.77 eV off, or 0.43 without Cr on BN, which was 2.2 eV too low. Three more were stopped unfinished.", "properties": {"electron barrier": {"bar": "missed, with an error in a change of substrate of 0.63 eV, against a bar of 0.40 and 1.31 for predicting no change", "least_change_taken_as_resolved": "0.65 eV"}, "hole barrier": {"bar": "missed, with an error in a change of substrate of 0.80 eV, against a bar of 0.40 and 1.71 for predicting no change", "least_change_taken_as_resolved": "0.8 eV"}}, "failed": {"a barrier's change between two metals on one substrate": "an error of 0.44 eV, against a bar of 0.40 and 0.38 for predicting no change", "work of separation": "an error in a change of 1.04 J/m², against a bar of 0.45 and 0.54 for predicting no change"}}, "warnings": ["Spin–orbit coupling may close or invert TlInTe₂'s gap, which these edges don't allow for, so they may be out by a few tenths of an eV.", "Nothing tests whether the two crystals would react, or whether this interface could be grown. Other faces, endings or oxygen contents can give very different values."], "caution": "Some of these results are doubtful; see the notes after them.", "substrate": {"formula": "TlInTe2", "space_group": "I4/mcm", "lattice_lengths_A": [8.534, 8.534, 7.23], "face": "(211)", "cells_in_the_ending": 1, "outer_planes_before_relaxing": "TlInTe, Te₂ at 0.8 Å, TlInTe at 1.6 Å", "hse06_gap_eV": 0.91, "spin_orbit_coupling_included": true, "bare_ionisation_energy_eV": 4.98, "bare_electron_affinity_eV": 4.07}, "film": {"formula": "NiSb", "space_group": "P6_3/mmc", "lattice_lengths_A": [3.915, 3.915, 5.102], "face": "(0001)", "cells_in_the_ending": 1, "outer_planes_before_relaxing": "Ni, Sb at 1.3 Å, Ni at 2.6 Å", "bare_work_function_eV": 4.56}, "fit": "11 cells of NiSb(0001) on 2 of TlInTe₂(211), with [1-100] along [1-1-1], in 156.0 Å² and 222 atoms; the film is strained by +4.8% and +2.0% in the plane and −2.7% along its normal", "values": {"electron_barrier_eV": 0.2, "hole_barrier_eV": 0.71, "work_of_separation_J_per_m2": 1.49, "shortest_distance_across_A": 2.44, "interface_dipole_eV": 0.29}, "standard_errors": {}, "definitions": {"electron_barrier_eV": "The substrate's conduction edge less the Fermi level.", "hole_barrier_eV": "The Fermi level less the substrate's valence edge.", "work_of_separation_J_per_m2": "The energy to part the interface into two relaxed slabs, with the film still strained.", "shortest_distance_across_A": "The shortest distance between an atom of the substrate and one of the film.", "interface_dipole_eV": "How far joining raises the film's levels against the substrate's, from where a common vacuum level puts them."}, "search": ["the learned potential PET-MAD, with D3's dispersion, relaxed 32 placings of 2 pairs of endings, and has a work of separation of 1.58 J/m² for this one", "TlInTe₂ ends, before relaxing and in one cell of its face, in TlInTe, Te₂ at 0.8 Å, TlInTe at 1.6 Å", "NiSb ends, before relaxing and in one cell of its face, in Ni, Sb at 1.3 Å, Ni at 2.6 Å"], "other_endings": ["in the same DFT with NiSb ending in Sb, Ni at 1.3 Å, Sb at 2.6 Å, which ranks 0.97 J/m² behind: electron barrier 0.52 eV, hole barrier 0.39 eV, dipole +0.27 eV and work of separation 0.51 J/m²"], "bonding": "shortest distance across 2.44 Å (Ni–Te, the film's atom first); contacts within 1.17 times their covalent radii and 0.7 Å of both atoms' shortest: Ni–Te 10.3 per nm² at 2.44–2.64 Å, Ni–In 4.5 per nm² at 2.52–2.92 Å, Ni–Tl 3.8 per nm² at 2.55–3.09 Å, Sb–In 1.3 per nm² at 2.92–3.24 Å, Sb–Tl 1.3 per nm² at 3.22–3.27 Å", "structure": {"cell_A": [[7.035, 0.0, 0.0], [-2.923, 22.179, 0.0], [0.0, 0.0, 48.0]], "symbols": "Tl In Te Te Te Te Tl In Tl In Te Te Te Te Tl In Tl In Te Te Te Te Tl In Tl In Te Te Te Te Tl In Tl In Te Te Te Te Tl In Tl In Te Te Te Te Tl In Tl In Te Te Te Te Tl In Tl In Te Te Te Te Tl In Tl In Te Te Te Te Tl In Tl In Te Te Te Te Tl In Tl In Te Te Te Te Tl In Tl In Te Te Te Te Tl In Tl In Te Te Te Te Tl In Tl In Te Te Te Te Tl In Sb Ni Sb Ni Sb Ni Sb Ni Sb Ni Sb Ni Sb Ni Sb Ni Sb Ni Sb Ni Sb Ni Sb Ni Sb Ni Sb Ni Sb Ni Sb Ni Sb Ni Sb Ni Sb Ni Sb Ni Sb Ni Sb Ni Sb Ni Sb Ni Sb Ni Sb Ni Sb Ni Sb Ni Sb Ni Sb Ni Sb Ni Sb Ni Sb Ni Sb Ni Sb Ni Sb Ni Sb Ni Sb Ni Sb Ni Sb Ni Sb Ni Sb Ni Sb Ni Sb Ni Sb Ni Sb Ni Sb Ni Sb Ni Sb Ni Sb Ni Sb Ni Sb Ni Sb Ni Sb Ni Sb Ni", "substrate_atoms": 112, "positions_from_the_learned_potential_A": [[5.2, 10.31, 7.1], [5.49, 5.11, 7.76], [2.87, 4.45, 7.16], [1.49, 10.79, 7.58], [-0.21, 7.42, 7.55], [6.63, 2.62, 8.32], [2.98, 7.82, 8.62], [3.85, 2.19, 8.52], [1.36, 5.11, 10.22], [0.61, 10.7, 10.27], [4.84, 10.35, 10.51], [4.84, 5.62, 10.95], [2.99, 2.09, 11.23], [1.53, 8.45, 11.7], [6.5, 2.54, 11.93], [5.77, 8.08, 11.93], [3.18, 11.03, 13.62], [3.91, 5.48, 13.62], [1.12, 5.12, 13.85], [1.13, 0.39, 14.32], [4.84, 7.97, 14.6], [4.85, 3.24, 15.07], [1.33, 8.42, 15.31], [2.06, 2.88, 15.31], [-0.53, 5.82, 16.99], [0.2, 0.28, 16.99], [2.98, 11.0, 17.23], [2.98, 6.28, 17.7], [1.13, 2.76, 17.98], [-0.32, 9.13, 18.45], [4.64, 3.22, 18.68], [3.91, 8.77, 18.68], [2.79, 0.62, 20.37], [2.06, 6.16, 20.37], [-0.74, 5.8, 20.6], [6.3, 1.08, 21.07], [2.98, 8.65, 21.35], [2.99, 3.92, 21.82], [-0.53, 9.11, 22.06], [0.2, 3.56, 22.06], [4.64, 6.5, 23.74], [5.38, 0.96, 23.74], [2.55, 0.59, 23.95], [1.34, 7.05, 24.59], [6.37, 3.41, 24.72], [5.04, 9.79, 25.01], [2.76, 3.78, 25.28], [2.31, 9.49, 25.62], [1.14, 1.54, 27.66], [0.6, 6.89, 27.25], [4.99, 5.99, 27.38], [4.27, 1.58, 27.51], [2.48, 9.34, 28.58], [2.2, 5.03, 28.68], [-1.09, 9.16, 27.95], [5.85, 3.54, 28.76], [3.74, 21.4, 7.1], [4.03, 16.2, 7.76], [1.41, 15.54, 7.16], [0.03, 21.88, 7.58], [-1.67, 18.51, 7.55], [5.17, 13.71, 8.32], [1.52, 18.91, 8.62], [2.38, 13.28, 8.52], [-0.1, 16.2, 10.22], [-0.85, 21.79, 10.27], [3.38, 21.44, 10.51], [3.38, 16.7, 10.95], [1.52, 13.18, 11.23], [0.07, 19.54, 11.7], [5.04, 13.63, 11.93], [4.31, 19.17, 11.93], [1.72, 22.12, 13.62], [2.45, 16.57, 13.62], [-0.34, 16.21, 13.85], [-0.33, 11.48, 14.32], [3.38, 19.06, 14.6], [3.39, 14.33, 15.07], [-0.14, 19.51, 15.31], [0.59, 13.97, 15.31], [-1.99, 16.91, 16.99], [-1.26, 11.37, 16.99], [1.51, 22.09, 17.23], [1.52, 17.37, 17.7], [-0.33, 13.85, 17.98], [-1.79, 20.22, 18.45], [3.18, 14.31, 18.68], [2.45, 19.85, 18.68], [1.33, 11.71, 20.37], [0.59, 17.25, 20.37], [-2.2, 16.89, 20.6], [4.84, 12.17, 21.07], [1.52, 19.74, 21.35], [1.53, 15.01, 21.82], [-1.99, 20.2, 22.06], [-1.26, 14.65, 22.06], [3.18, 17.59, 23.74], [3.91, 12.05, 23.74], [1.17, 11.67, 24.25], [-0.69, 17.98, 24.85], [4.88, 14.5, 24.76], [3.28, 20.8, 25.22], [1.27, 14.97, 25.44], [0.46, 20.51, 25.4], [-0.65, 12.26, 27.49], [-1.98, 18.12, 27.44], [2.22, 17.84, 27.9], [2.7, 13.05, 28.33], [-0.45, 20.42, 28.21], [-1.25, 15.39, 28.39], [3.02, 21.36, 28.42], [1.6, 15.45, 29.42], [3.57, 7.5, 40.9], [4.8, 9.49, 39.76], [2.46, 9.47, 38.61], [4.81, 9.48, 37.27], [3.58, 7.48, 36.06], [4.81, 9.48, 34.82], [2.45, 9.45, 33.6], [4.82, 9.47, 32.4], [3.57, 7.47, 31.21], [4.56, 9.48, 30.02], [3.46, 3.46, 40.9], [4.69, 5.46, 39.76], [2.35, 5.43, 38.61], [4.7, 5.45, 37.27], [3.47, 3.45, 36.06], [4.7, 5.45, 34.82], [2.33, 5.44, 33.59], [4.64, 5.43, 32.34], [3.42, 3.41, 31.16], [4.48, 5.5, 29.86], [-0.0, 5.48, 40.9], [1.23, 7.48, 39.76], [5.92, 7.45, 38.61], [1.24, 7.47, 37.27], [0.0, 5.47, 36.06], [1.23, 7.47, 34.82], [5.93, 7.43, 33.6], [1.2, 7.48, 32.3], [-0.11, 5.53, 31.05], [1.37, 7.31, 29.76], [0.43, 21.61, 40.9], [4.58, 1.43, 39.76], [2.24, 1.4, 38.61], [4.59, 1.42, 37.27], [0.44, 21.6, 36.06], [4.59, 1.42, 34.82], [2.25, 1.4, 33.6], [4.64, 1.42, 32.38], [0.48, 21.66, 31.08], [4.54, 1.49, 29.98], [-0.11, 1.45, 40.9], [1.12, 3.45, 39.76], [5.82, 3.42, 38.61], [1.13, 3.43, 37.27], [-0.1, 1.43, 36.06], [1.13, 3.43, 34.82], [5.81, 3.42, 33.6], [1.09, 3.45, 32.4], [-0.1, 1.39, 31.06], [0.98, 3.42, 30.02], [0.32, 17.58, 40.9], [1.55, 19.58, 39.76], [-0.79, 19.55, 38.61], [1.56, 19.57, 37.27], [0.33, 17.56, 36.06], [1.56, 19.56, 34.82], [-0.76, 19.57, 33.58], [1.66, 19.64, 32.28], [0.29, 17.79, 31.15], [1.5, 19.56, 29.71], [3.89, 19.59, 40.9], [-1.91, 21.59, 39.76], [2.78, 21.56, 38.61], [-1.9, 21.58, 37.27], [3.9, 19.58, 36.06], [-1.91, 21.58, 34.82], [2.82, 21.56, 33.59], [-1.88, 21.55, 32.34], [3.95, 19.5, 30.96], [-1.83, 21.59, 29.91], [0.21, 13.55, 40.9], [1.44, 15.54, 39.76], [-0.89, 15.51, 38.61], [1.45, 15.53, 37.27], [0.22, 13.53, 36.06], [1.45, 15.53, 34.82], [-0.84, 15.51, 33.59], [1.48, 15.7, 32.26], [-0.03, 12.99, 30.94], [-0.62, 15.37, 30.94], [3.79, 15.56, 40.9], [-2.02, 17.56, 39.76], [2.68, 17.53, 38.61], [-2.01, 17.55, 37.27], [3.79, 15.55, 36.06], [-2.01, 17.55, 34.82], [2.69, 17.57, 33.59], [-2.0, 17.61, 32.38], [3.83, 15.57, 31.31], [-1.94, 17.32, 29.94], [0.11, 9.51, 40.9], [1.34, 11.51, 39.76], [-1.0, 11.48, 38.61], [1.34, 11.5, 37.27], [0.11, 9.5, 36.06], [1.34, 11.5, 34.82], [-0.99, 11.46, 33.6], [1.36, 11.43, 32.34], [0.03, 9.41, 30.99], [1.43, 11.32, 29.77], [3.68, 11.53, 40.9], [4.91, 13.53, 39.76], [2.57, 13.5, 38.61], [4.92, 13.52, 37.27], [3.68, 11.51, 36.06], [4.91, 13.52, 34.82], [2.52, 13.52, 33.56], [4.89, 13.49, 32.37], [3.69, 11.53, 31.16], [4.71, 13.51, 29.87]], "relaxed_positions_A": [[5.2, 10.31, 7.1], [5.49, 5.11, 7.76], [2.87, 4.45, 7.16], [1.49, 10.79, 7.58], [-0.21, 7.42, 7.55], [6.63, 2.62, 8.32], [2.98, 7.82, 8.62], [3.85, 2.19, 8.52], [1.36, 5.11, 10.22], [0.61, 10.7, 10.27], [4.84, 10.35, 10.51], [4.84, 5.62, 10.95], [2.99, 2.09, 11.23], [1.53, 8.45, 11.7], [6.5, 2.54, 11.93], [5.77, 8.08, 11.93], [3.18, 11.03, 13.62], [3.91, 5.48, 13.62], [1.12, 5.12, 13.85], [1.13, 0.39, 14.32], [4.84, 7.97, 14.6], [4.85, 3.24, 15.07], [1.33, 8.42, 15.31], [2.06, 2.88, 15.31], [-0.53, 5.82, 16.99], [0.2, 0.28, 16.99], [2.98, 11.0, 17.23], [2.98, 6.28, 17.7], [1.13, 2.76, 17.98], [-0.32, 9.13, 18.45], [4.64, 3.22, 18.68], [3.91, 8.77, 18.68], [2.79, 0.62, 20.37], [2.06, 6.16, 20.37], [-0.74, 5.8, 20.6], [6.3, 1.08, 21.07], [2.98, 8.65, 21.35], [2.99, 3.92, 21.82], [-0.53, 9.11, 22.06], [0.2, 3.56, 22.06], [4.64, 6.5, 23.74], [5.38, 0.96, 23.74], [2.56, 0.6, 23.92], [1.33, 7.06, 24.57], [6.33, 3.43, 24.7], [4.99, 9.78, 24.98], [2.76, 3.78, 25.34], [2.26, 9.51, 25.62], [1.16, 1.55, 27.74], [0.56, 6.93, 27.27], [4.99, 5.96, 27.39], [4.3, 1.58, 27.46], [2.52, 9.31, 28.58], [2.22, 5.07, 28.71], [-0.97, 9.28, 27.94], [5.86, 3.52, 28.78], [3.74, 21.4, 7.1], [4.03, 16.2, 7.76], [1.41, 15.54, 7.16], [0.03, 21.88, 7.58], [-1.67, 18.51, 7.55], [5.17, 13.71, 8.32], [1.52, 18.91, 8.62], [2.38, 13.28, 8.52], [-0.1, 16.2, 10.22], [-0.85, 21.79, 10.27], [3.38, 21.44, 10.51], [3.38, 16.7, 10.95], [1.52, 13.18, 11.23], [0.07, 19.54, 11.7], [5.04, 13.63, 11.93], [4.31, 19.17, 11.93], [1.72, 22.12, 13.62], [2.45, 16.57, 13.62], [-0.34, 16.21, 13.85], [-0.33, 11.48, 14.32], [3.38, 19.06, 14.6], [3.39, 14.33, 15.07], [-0.14, 19.51, 15.31], [0.59, 13.97, 15.31], [-1.99, 16.91, 16.99], [-1.26, 11.37, 16.99], [1.51, 22.09, 17.23], [1.52, 17.37, 17.7], [-0.33, 13.85, 17.98], [-1.79, 20.22, 18.45], [3.18, 14.31, 18.68], [2.45, 19.85, 18.68], [1.33, 11.71, 20.37], [0.59, 17.25, 20.37], [-2.2, 16.89, 20.6], [4.84, 12.17, 21.07], [1.52, 19.74, 21.35], [1.53, 15.01, 21.82], [-1.99, 20.2, 22.06], [-1.26, 14.65, 22.06], [3.18, 17.59, 23.74], [3.91, 12.05, 23.74], [1.17, 11.71, 24.19], [-0.74, 18.0, 24.83], [4.85, 14.52, 24.74], [3.24, 20.79, 25.19], [1.22, 14.99, 25.4], [0.42, 20.52, 25.42], [-0.61, 12.33, 27.44], [-2.01, 18.11, 27.47], [2.17, 17.84, 27.82], [2.74, 13.02, 28.3], [-0.45, 20.38, 28.23], [-1.22, 15.41, 28.37], [3.01, 21.4, 28.45], [1.65, 15.44, 29.37], [3.57, 7.5, 40.92], [4.8, 9.49, 39.78], [2.46, 9.47, 38.62], [4.81, 9.48, 37.29], [3.57, 7.48, 36.08], [4.8, 9.48, 34.83], [2.46, 9.45, 33.59], [4.84, 9.48, 32.4], [3.57, 7.48, 31.17], [4.59, 9.5, 30.0], [3.46, 3.46, 40.92], [4.69, 5.46, 39.78], [2.35, 5.43, 38.62], [4.7, 5.45, 37.29], [3.47, 3.45, 36.08], [4.7, 5.45, 34.83], [2.34, 5.44, 33.6], [4.63, 5.43, 32.36], [3.4, 3.42, 31.14], [4.5, 5.48, 29.88], [-0.0, 5.48, 40.92], [1.23, 7.48, 39.78], [5.92, 7.45, 38.62], [1.23, 7.47, 37.29], [0.0, 5.47, 36.08], [1.23, 7.47, 34.83], [5.94, 7.44, 33.6], [1.22, 7.48, 32.32], [-0.11, 5.53, 31.07], [1.38, 7.3, 29.78], [0.43, 21.61, 40.92], [4.58, 1.43, 39.78], [2.24, 1.4, 38.62], [4.59, 1.42, 37.29], [0.43, 21.6, 36.08], [4.59, 1.42, 34.83], [2.27, 1.4, 33.58], [4.66, 1.43, 32.38], [0.49, 21.67, 31.06], [4.52, 1.51, 29.98], [-0.11, 1.45, 40.92], [1.12, 3.45, 39.78], [5.81, 3.42, 38.62], [1.13, 3.43, 37.29], [-0.11, 1.43, 36.08], [1.12, 3.43, 34.83], [5.83, 3.44, 33.6], [1.11, 3.5, 32.42], [-0.11, 1.38, 31.03], [1.0, 3.43, 30.04], [0.32, 17.58, 40.92], [1.55, 19.58, 39.78], [-0.79, 19.55, 38.62], [1.56, 19.57, 37.29], [0.33, 17.56, 36.08], [1.56, 19.56, 34.83], [-0.73, 19.57, 33.57], [1.67, 19.66, 32.27], [0.29, 17.8, 31.12], [1.52, 19.54, 29.68], [3.89, 19.59, 40.92], [-1.91, 21.59, 39.78], [2.78, 21.56, 38.62], [-1.9, 21.58, 37.29], [3.9, 19.58, 36.08], [-1.91, 21.58, 34.83], [2.84, 21.56, 33.59], [-1.86, 21.55, 32.34], [3.96, 19.49, 30.93], [-1.82, 21.59, 29.9], [0.21, 13.55, 40.92], [1.44, 15.54, 39.78], [-0.9, 15.51, 38.62], [1.45, 15.53, 37.29], [0.22, 13.53, 36.08], [1.45, 15.53, 34.83], [-0.83, 15.51, 33.57], [1.48, 15.73, 32.28], [-0.04, 12.94, 30.88], [-0.52, 15.34, 30.85], [3.78, 15.56, 40.92], [-2.02, 17.56, 39.78], [2.68, 17.53, 38.62], [-2.01, 17.55, 37.29], [3.79, 15.55, 36.08], [-2.02, 17.55, 34.83], [2.7, 17.59, 33.59], [-1.97, 17.62, 32.4], [3.84, 15.56, 31.3], [-1.9, 17.28, 29.99], [0.11, 9.51, 40.92], [1.33, 11.51, 39.78], [-1.0, 11.48, 38.62], [1.34, 11.5, 37.29], [0.11, 9.5, 36.08], [1.34, 11.5, 34.83], [-0.97, 11.47, 33.6], [1.35, 11.42, 32.33], [0.05, 9.4, 30.99], [1.5, 11.3, 29.77], [3.68, 11.53, 40.92], [4.91, 13.53, 39.78], [2.57, 13.5, 38.62], [4.91, 13.52, 37.29], [3.68, 11.51, 36.08], [4.91, 13.52, 34.83], [2.52, 13.52, 33.55], [4.92, 13.49, 32.39], [3.69, 11.53, 31.17], [4.72, 13.53, 29.86]], "largest_force_eV_per_A": 0.03}, "notes_on_the_results": {"known_limit": "The crystals have begun to react or mix, which the values include, where atoms have lost at least half of their shortest bonds to their own crystal and are bonded to the other: 1 Te of TlInTe₂ (from In to Ni). Against measurements of liquid metals on crystals with a gap, this method's works of separation did worse than predicting no change. They are those of ideal, clean faces, and can be many times the measured ones, above all on diamond, SiC and nitrides. Where a line on other endings gives only their values, their warnings weren't printed. Such an ending may have a field, charge in its bands, next to no gap or rearranged atoms, as about half of those in a test of junctions did.", "warnings": ["The interface has rearranged, moving an atom of In in TlInTe₂ by 2.3 Å and an atom of Ni in NiSb by 2.2 Å. The work includes that, and another search could end elsewhere."]}, "run_times": ["structure search with the learned potential PET-MAD and D3 (222 atoms): 519 s on 16 vCPUs (AMD EPYC).", "r²SCAN+rVV10 potentials and edges of a bulk crystal in our DFT code (8 atoms): 8 s on 16 vCPUs (Intel Xeon).", "HSE06 band edges of a bulk crystal in our DFT code (8 atoms): 12 s on 16 vCPUs (AMD EPYC).", "r²SCAN+rVV10 relaxation of a slab in our DFT code, 5 runs (110 to 222 atoms): 206 to 2,141 s each on 16 vCPUs (AMD EPYC, Intel Xeon).", "r²SCAN+rVV10 single point of a slab in our DFT code, 2 runs (222 atoms): 917 to 1,544 s each on 60 vCPUs (AMD EPYC).", "r²SCAN+rVV10 single point of a slab in our DFT code, 3 runs (110 to 112 atoms): 252 to 331 s each on 16 vCPUs (AMD EPYC, Intel Xeon)."]}